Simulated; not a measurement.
{"series": "Pairs of N on a site of O with a defect on a site of O in cuprite Cu2O, at the charge 0", "what_changes": "the partner", "about": "These values are gathered from the members' own records, and the series may have further members that aren't given here. A pair of members is compared in the methods that have both. The methods disagree on it if two put it in opposite orders, each by more than any stated margin, and it's otherwise too close to tell if one is within that margin. Signs are counted likewise. A percentage is null where the mean size is within the margin. Agreement between methods doesn't show that they're right.", "quantities": [{"quantity": "the relaxation volume, in Å³", "methods_and_checks": ["Plane-wave PAW DFT, from supercells' stresses, with each method on its own lattice. Against measurements, and as a share of their mean size, HSE06 missed the volumes of 12 dopants in Si, Ge, GaAs and diamond by 20% on average, the pressure shifts of 16 levels in Si, Ge, GaAs and InP by 19%, and the traceless dipoles of 6 defects in Si and diamond by 26%, with every clear sign right. Most of those levels' shifts are largely the band's own. No other host was checked, and so no oxide or nitride."], "members": [{"member": "Cl on a site of O", "HSE06": 15.4, "DD-r²SCAN": 12.3, "HSEsol": 12.7}, {"member": "N on a site of O", "HSE06": -3.4, "DD-r²SCAN": -2.8, "r²SCAN": -2.6}], "agreement": {"margin": 0.7, "all methods": {"on_each_member's_sign": {"agree": 2, "disagree": 0}, "on_each_pair's_order": {"agree": 1, "disagree": 0}}, "DD-r²SCAN against HSE06": {"on_each_member's_sign": {"agree": 2, "disagree": 0}, "on_each_pair's_order": {"agree": 1, "disagree": 0}, "mean_difference": -1.25, "mean_absolute_difference_as_percent_of_the_mean_size": 19.7, "mean_absolute_difference_in_changes_between_members_as_percent_of_their_mean_size": 19.7}}}]}